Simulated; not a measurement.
{"reaction": "BBr3 + Zn(C2H5)2 → BBr2CH2CH3 + Zn(C2H5)Br", "what": "Exchange of ligands in the gas: Br on B changes places with C2H5 on the Zn of Zn(C2H5)2.", "about": "One reaction of two uncharged molecules in the gas. The first is a precursor for atomic layer or chemical vapour deposition, a fragment of one or the product of its earlier exchanges, and the other a co-reactant, etchant, by-product or radical that it may meet. Such reactions run where doses overlap, and are only analogues of those on a surface. The reaction was listed by rule, so the same pair may react faster in another way, and its molecules may never have been made. Each is taken as a monomer, though some, such as BH3 and many of Al's, dimerise. Formulas show which atoms are joined, and no multiple bonds.", "method": {"program": "PySCF 2.15.1, in Gaussian basis sets with density fitting. Elements beyond Kr have scalar-relativistic core potentials, and lighter ones no relativity.", "search": "The learned potential OrbMol-v2 searched each molecule's shapes, conformers and spins. It sought the path from random guesses with the bonds half made, and by drawing the free molecules together, and followed each saddle down on both sides. Isomers of one complex are taken to interconvert freely.", "structures": "The lowest few forms of each molecule and the lowest path's saddles were relaxed in ωB97X-D3(BJ), in def2-TZVP with def2-SVP on C and H. So were that path's intermediates, and the reactants' complex and the deepest one where the potential binds them by over 34 kJ/mol, in one whole spin. That functional also gave the harmonic vibrations (by finite differences), the dipoles, the Mayer bond orders and the Hirshfeld charges, whose free atoms are spherical, spin-restricted Hartree–Fock ones.", "energies": "Single points on those structures in def2-TZVPD, with no counterpoise correction. ωB97M-V is the main method, and each molecule has the spin that is lowest in it. Open shells are unrestricted, and so is a singlet saddle, pair's complex or molecule with a partly filled d shell, where ωB97X-D3(BJ) finds that lower. Those states were tested for stability only in that functional, from which the others start. The d⁰ molecules of Cr, Ru and Os were tested too, unless a doubt says otherwise, but are taken as open shells only where all four functionals prefer that by 8 kJ/mol or more, since exact exchange favours it. Other singlet molecules are restricted and untested. r²SCAN has no exact exchange, and usually puts barriers too low. Spin–orbit coupling is left out, but for the levels of free O, OH and halogen atoms, which are from separate first-order PBE0 runs in our DFT code.", "CCSD(T)": "On restricted Hartree–Fock orbitals with a frozen core, in def2-TZVPP, plus MP2's change on going to def2-QZVPP. It isn't extrapolated to a complete basis. Transition metals' outer s and p shells, and the d shells of Ga to Br and In to I, are correlated in these valence bases with no counterpoise correction, which overbinds their saddles and complexes (by up to 26 kJ/mol, or 39%, in a few tests in MP2).", "thermal_terms": "Ideal gases at 1 bar, of rigid rotors with unscaled harmonic vibrations, each in one conformer. The entropy of modes under about 100 cm⁻¹ is damped by Grimme's formula. All the methods share these terms.", "rates": "Transition-state theory from the free reactants over each saddle, with Eckart's tunnelling. That is in series with their meeting, as hard spheres 5 Å across, and with the products' parting, by detailed balance with such a meeting (or for a single product, with its falling apart at kT/h). They're forward rates, in the limit of high pressure, with any complex in a steady state. An error of 10 kJ/mol changes one eightfold at 300 °C. The shared entropies' error can be tenfold too, and isn't in the spread."}, "known_errors": ["Against measurements on small molecules, ωB97M-V missed three of our five marks. Its reaction enthalpies are off by 7 kJ/mol on average (8%) in 27 cases with no transition metal, which passed, and by 20 (24%) in 14 with one, which missed. Its 16 rates of abstraction are off threefold on average, which passed. Its 12 other rates are off twentyfold, and their changes between like cases by 106%, which missed. The worst are its only two of transition metals: Ti(NMe2)4 with NH3 is ten million times too slow, for no known reason, and Fe(CO)4 with H2, which changes spin, 20,000 times too fast. Its 20 activation energies are off by 7 kJ/mol (42%), which missed. In that order CCSD(T), which lacks that Ti case, is off by 6%, 16%, elevenfold, eightfold and 21%. Four more cases have no calculated rate. Nearly all the rates are of silanes and germanes, and none is of Mo, W, Ru, Rh or Ir, nor of an exchange between centres, a silylation, an addition to an oxo or a transfer of O.", "In 47 random cases with a rate, most of them small, a separate search from other random starts gave one over ten times higher in 1 (2%), by 300,000 times, and over ten times lower in 2.", "DFT refines only the potential's lowest saddle for a stage, unless that fails. "], "molecules": {"BBr3": {"spin": "singlet", "reacting_bonds": ["B–Br 1.89 Å, order 1.38"], "charges_e": ["B +0.09"], "dipole_D": 0.0, "symmetry_number": 6}, "Zn(C2H5)2": {"spin": "singlet", "reacting_bonds": ["Zn–C 1.96 Å, order 0.97"], "charges_e": ["Zn +0.48"], "dipole_D": 0.13, "symmetry_number": 2}, "BBr2CH2CH3": {"spin": "singlet", "reacting_bonds": ["B–C 1.56 Å, order 1.17"], "charges_e": ["B +0.14"], "dipole_D": 1.62, "symmetry_number": 1}, "Zn(C2H5)Br": {"spin": "singlet", "reacting_bonds": ["Zn–Br 2.24 Å, order 1.04"], "charges_e": ["Zn +0.48"], "dipole_D": 2.51, "symmetry_number": 1}}, "reaction_enthalpy_at_298_K_kJ_mol": {"ωB97M-V": -141.1, "PW6B95-D3(BJ)": -139.5, "PBE0-D3(BJ)": -139.2, "r²SCAN-D4": -136.5, "CCSD(T)": -133.8, "range": "7.3 kJ/mol, 5% of their mean size", "signs": "agree"}, "of_which_zero_point_kJ_mol": 4.6, "reaction_entropy_at_298_K_J_mol_K": 3.2, "ωB97M-V_reaction_free_energy_at_1_bar_kJ_mol": {"100 °C": -142.3, "200 °C": -142.6, "300 °C": -142.9, "400 °C": -143.1}, "paths": [{"whole_spin": "singlet", "tries": 176, "path": "The lowest found. A lower one may exist.", "stages": [{"imaginary_mode_cm-1": "262i", "enthalpy_over_the_free_reactants_at_298_K_kJ_mol": {"ωB97M-V": 6.8, "PW6B95-D3(BJ)": 1.8, "PBE0-D3(BJ)": 2.8, "r²SCAN-D4": 2.5, "range": "5.0 kJ/mol, of values near zero", "signs": "too near zero to tell"}, "of_which_zero_point_kJ_mol": 2.1, "entropy_at_298_K_J_mol_K": -181.1, "parting": ["B–Br 1.94 Å, order 1.20", "Zn–C 2.01 Å, order 0.84"], "forming": ["B–C 2.60 Å, order 0.17", "Zn–Br 2.87 Å, order 0.14"], "other_bonds_between_the_two": ["Br–Zn 2.91 Å, order 0.14"], "charge_on_the_first_reactants_atoms_e": 0.02, "structure_Å": "Br 0.00 0.00 0.00; B 0.77 -0.97 -1.45; Br -0.11 -2.60 -2.00; Br 2.68 -0.87 -1.72; Zn 0.92 -0.84 -4.03; C 1.67 -2.04 -5.38; H 2.14 -1.43 -6.17; H 0.83 -2.56 -5.86; C 2.68 -3.06 -4.83; H 3.57 -2.58 -4.40; H 2.24 -3.68 -4.03; H 3.03 -3.76 -5.62; C -0.06 0.72 -3.24; H 0.21 1.35 -4.11; H 0.33 1.29 -2.39; C -1.58 0.57 -3.18; H -1.98 0.08 -4.09; H -2.09 1.54 -3.08; H -1.89 -0.05 -2.32"}], "lowest_complexes_found": [{"what": "the products' complex", "enthalpy_over_the_free_reactants_at_298_K_kJ_mol": {"ωB97M-V": -171.0, "PW6B95-D3(BJ)": -176.8, "PBE0-D3(BJ)": -175.4, "r²SCAN-D4": -165.3, "range": "11.5 kJ/mol, 7% of their mean size", "signs": "agree"}, "entropy_at_298_K_J_mol_K": -172.5, "parting": ["B–Br 2.07 Å, order 0.88", "Zn–C 4.23 Å, order 0.00"], "forming": ["B–C 1.57 Å, order 1.16", "Zn–Br 2.57 Å, order 0.46"], "other_bonds_between_the_two": ["Br–Zn 2.60 Å, order 0.42", "Br–Zn 2.61 Å, order 0.41"], "charge_on_the_first_reactants_atoms_e": -0.14}]}], "rates": {"°C": [100, 200, 300, 400], "log10_rate_constant_cm3_per_molecule_and_s": {"ωB97M-V": [-16.9, -16.6, -16.4, -16.2], "PW6B95-D3(BJ)": [-16.2, -16.1, -16.0, -15.9], "PBE0-D3(BJ)": [-16.4, -16.2, -16.1, -15.9], "r²SCAN-D4": [-16.3, -16.2, -16.0, -15.9], "range": [0.7, 0.5, 0.4, 0.3]}, "ωB97M-V_log10_chance_per_collision": [-7.3, -7.1, -6.9, -6.8], "ωB97M-V_limited_at_300_°C_by": "a saddle", "ωB97M-V_tunnelling_factor_at_the_highest_saddle": [1.0, 1.0, 1.0, 1.0]}, "run_times": ["search over shapes, conformers and spins, with the learned potential OrbMol-v2, 4 runs (4 to 15 atoms): 14 to 30 s each on 4 vCPUs (AMD EPYC).", "ωB97X-D3(BJ) relaxations and vibrations, and single points in four functionals, in PySCF, 3 runs (4 to 15 atoms): 130 to 312 s each on 8 vCPUs (AMD EPYC).", "ωB97X-D3(BJ) relaxations and vibrations, and single points in four functionals, in PySCF (9 atoms): 320 s on 4 vCPUs (AMD EPYC).", "search for a reaction's path, with the learned potential OrbMol-v2, 2 runs (19 atoms): 321 to 622 s each on 16 vCPUs (AMD EPYC, Intel Xeon).", "ωB97X-D3(BJ) saddle search and vibrations, and single points in four functionals, in PySCF (19 atoms): 1,964 s on 16 vCPUs (AMD EPYC).", "ωB97X-D3(BJ) relaxation of a complex, its vibrations, and single points in four functionals, in PySCF (19 atoms): 1,828 s on 16 vCPUs (AMD EPYC).", "CCSD(T) in a triple-zeta basis, and MP2 in that and a quadruple-zeta one, in PySCF (4 atoms): 186 s on 8 vCPUs (AMD EPYC).", "CCSD(T) in a triple-zeta basis, and MP2 in that and a quadruple-zeta one, in PySCF, 3 runs (9 to 15 atoms): 474 to 1,568 s each on 16 vCPUs (AMD EPYC, Intel Xeon)."]}